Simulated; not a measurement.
{"formula": "NbVS5", "space_group": "P2_1/m", "property": "Bader charges", "method": {"name": "r²SCAN+rVV10, with Bader's analysis of the density", "program": "our DFT code", "known_error": "In our tests on over 100 crystals, our DFT code's and VASP's mean charges of an element differed by 0.01 e in the median, and by about 0.3 e at most, in perchlorates, where our DFT code's match a calculation with all the electrons."}, "notes": ["Sites are numbered by element in the order of the structure's list, and are given only where an element's atoms differ by 0.05 e or more.", "A Bader charge is not an oxidation state: in a salt it's usually smaller, and in an alloy it also counts how the atoms share the space.", "Our own script averages the atoms' charges, and gives any maximum of the density on a bond between two like atoms of a non-metal or metalloid to those atoms.", "Electrons between the atoms, as in an electride, count as an atom's unless the density has a maximum there.", "The remaining notes are on the crystal's structure and ground state.", "Without a U, r²SCAN+rVV10 can turn an insulating sulfide or selenide with moments into a metal, as r²SCAN did GaV₄S₈ in our tests, though most such metals had no gap in HSE06 either.", "r²SCAN+rVV10 can give a metal moments that are too large, or that the real one lacks, and can choose the wrong order."], "caution": "The crystal's structure or ground state is in some doubt; see the notes after the results.", "values": {"mean_charges_e": {"Nb": 1.87, "V": 1.56, "S": -0.68}, "charges_of_unlike_sites_e": {"S1": -0.87, "S2": -0.34, "S3": -0.38, "S4": -0.89, "S5": -0.94}, "mean_basin_volumes_Å3": {"Nb": 11.6, "V": 9.1, "S": 22.3}}, "structure": {"cell": {"a": 8.802, "b": 3.348, "c": 9.905, "beta": 114.95}, "sites": [["Nb", "2e", 0.2225, 0.25, 0.1373], ["V", "2e", 0.9339, 0.25, 0.5942], ["S", "2e", 0.2632, 0.25, 0.4103], ["S", "2e", 0.5412, 0.25, 0.7545], ["S", "2e", 0.6584, 0.25, 0.9825], ["S", "2e", 0.8523, 0.25, 0.3427], ["S", "2e", 0.9891, 0.25, 0.8647]], "relaxed_in": "r²SCAN+rVV10", "starting_structure": "a guess, made by putting other elements into another crystal's structure, and relaxing or resizing it with learned potentials"}, "ground_state": {"method": "r²SCAN+rVV10", "program": "our DFT code", "energy_above_hull_meV_per_atom": 0, "magnetic_order": "ferromagnetic", "kind_of_order_is_decided_in_this_method": false}, "notes_on_the_results": {"notes": ["The remaining notes are on the crystal's structure and ground state.", "The magnetic order is undecided, since the lowest states are too close to rank with confidence."]}, "run_times": {"this_property": ["Our DFT code, r²SCAN+rVV10 single point with Bader charges (14 atoms, 320 k-points, spin-polarised): 53 s on 16 vCPUs (AMD EPYC)."]}}